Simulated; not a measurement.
{"property": "wetting of a surface by a metal: the energies of its first pseudomorphic layers", "metal": "Au", "substrate": "Nb(100)", "series": ["Whole layers on Nb(100), by the metal", "Whole layers of Au, by the substrate"], "slab": "The slab was cut from the bulk crystal, and its lowest 2 atoms are held. Its cell has 10 atoms.", "method": "Plane-wave PAW DFT, with a dipole correction, a 15×15 k-mesh and 0.15 eV of Gaussian smearing, from which the energies are extrapolated to none. r²SCAN+rVV10 (cutoff 450 eV) chose the structures. PBEsol (420 eV), rev-vdW-DF2 (420 eV) and RPBE (420 eV) relaxed those again wherever they give a value, with no wider search. Each of these has its own lattice constant. In the DFT code each final energy had a search for lower electronic states with collinear spins, which doesn't try every magnetic order. There is no spin–orbit, zero-point or thermal term, and no vibrations were calculated. The free atom is in each method's lowest state, which needn't be the real atom's.", "search": "Each layer has one atom in the face's smallest cell. It was relaxed from each deep hollow of the best stack so far. Each method then relaxed the best again from a shifted start with no symmetry, while the other places may be saddles. The buried layer began as the first, with its atom and the substrate's top one swapped. The face's smallest cell allows nothing with a longer period, such as a slightly denser or looser layer, a dislocation, a ripple, or an alloy or antiferromagnetic order within a layer, any of which could lie lower. The clean face is unreconstructed too, which favours wetting where the real one reconstructs.", "definitions": "A layer's energy is the best stack's with it less the best without it, for each atom, over the unstrained bulk metal. If the first is negative, a whole layer is lower than large islands on this bare surface, so the metal wets it in equilibrium. If it's positive, this pseudomorphic layer alone doesn't wet.", "known_errors": "This method missed our own mark against measurements. In r²SCAN+rVV10 the first layer's sign gave the observed growth in 29 of 35 pairs, and wrongly said 'wets' in 1 and 'does not wet' in 5, while guessing that metals alone are wetted gets 29. Most of the latter misses are cobalt's. Real growth needn't be in equilibrium, and no nitride or carbide was among those pairs. On twelve of their own faces, metals' layers, which should be zero, were within 0.04 eV of it (about 1% of their cohesive energies). The smallest cell can hold a layer that isn't stable. Growing a stack layer by layer can miss a lower one. ", "layers'_energies_over_the_bulk_metal_eV": {"layer 1": {"r²SCAN+rVV10": -1.0, "PBEsol": -1.03, "rev-vdW-DF2": -1.07, "RPBE": -1.1}, "layer 2": {"r²SCAN+rVV10": -0.22, "PBEsol": -0.19, "rev-vdW-DF2": -0.17, "RPBE": -0.19}, "layer 3": {"r²SCAN+rVV10": 0.12, "PBEsol": 0.11, "rev-vdW-DF2": 0.1, "RPBE": 0.1}}, "agreement_on_the_sign": {"layer 1": "all 4 methods agree", "layer 2": "all 4 methods agree", "layer 3": "all 4 methods agree"}, "first_layer's_change_of_the_surface_energy_J_per_m2": {"r²SCAN+rVV10": -1.48, "PBEsol": -1.54, "rev-vdW-DF2": -1.59, "RPBE": -1.59}, "first_layer's_binding_against_free_atoms_eV": {"r²SCAN+rVV10": 4.82, "PBEsol": 4.76, "rev-vdW-DF2": 4.44, "RPBE": 3.56}, "first_layer_buried_under_the_substrate's_top_layer_over_lying_on_it_eV": {"r²SCAN+rVV10": 1.39, "PBEsol": 1.47, "rev-vdW-DF2": 1.53, "RPBE": 1.63}, "free_atom's_unpaired_electrons": {"r²SCAN+rVV10": 1.0, "PBEsol": 1.0, "rev-vdW-DF2": 1.0, "RPBE": 1.0}, "bulk_metal_cohesive_energy_eV": {"r²SCAN+rVV10": 3.82, "PBEsol": 3.73, "rev-vdW-DF2": 3.37, "RPBE": 2.46}, "in_r²SCAN+rVV10": {"surface_cell_ang": [[3.294, 0.0], [0.0, 3.294]], "bulk_metal": "fcc, with a = 4.101 Å", "principal_strains_of_the_layers_percent": {"against its own fcc (100)": [13.6, 13.6], "against bcc (100) at the same volume per atom": [1.2, 1.2]}, "clean_slab": {"work_function_eV": 3.65}, "with 1 layer": {"neighbours_beneath_from_the_first_layer_up": ["4 Nb at 2.82 Å and 1 Nb at 3.16 Å, and straight above Nb at a depth of 3.16 Å"], "bader_charges_from_the_first_layer_up_e": [-0.72], "Hirshfeld_moments_from_the_first_layer_up_muB": [0.0], "top_layer's_d_band_centre_within_-10_to_8_eV_of_the_Fermi_level_eV": -4.3, "work_function_eV": 4.92, "atoms_ang": ["Nb 0.000 0.000 2.000", "Nb 1.647 1.647 3.647", "Nb 0.001 0.001 5.246", "Nb 1.650 1.650 6.946", "Nb 0.008 0.008 8.584", "Nb 1.659 1.659 10.229", "Nb 0.016 0.016 11.863", "Nb 1.667 1.667 13.560", "Nb 0.024 0.024 15.173", "Nb 1.675 1.675 16.733", "Au 3.322 3.322 18.330"]}, "with 2 layers": {"neighbours_beneath_from_the_first_layer_up": ["4 Nb at 2.81 Å and 1 Nb at 3.14 Å, and straight above Nb at a depth of 3.14 Å", "4 Au at 2.79 Å and 1 Nb at 3.11 Å, and straight above Nb at a depth of 3.11 Å"], "bader_charges_from_the_first_layer_up_e": [-0.62, -0.17], "Hirshfeld_moments_from_the_first_layer_up_muB": [0.0, 0.0], "top_layer's_d_band_centre_within_-10_to_8_eV_of_the_Fermi_level_eV": -3.78, "work_function_eV": 4.42, "atoms_ang": ["Nb 0.000 0.000 2.000", "Nb 1.647 1.647 3.647", "Nb -0.001 -0.001 5.247", "Nb 1.645 1.645 6.945", "Nb 0.000 0.000 8.586", "Nb 1.648 1.648 10.227", "Nb 0.003 0.003 11.862", "Nb 1.651 1.651 13.567", "Nb 0.005 0.005 15.170", "Nb 1.655 1.655 16.742", "Au 3.302 3.302 18.314", "Au 4.949 4.949 19.847"]}, "with 3 layers": {"neighbours_beneath_from_the_first_layer_up": ["4 Nb at 2.80 Å and 1 Nb at 3.14 Å, and straight above Nb at a depth of 3.14 Å", "4 Au at 2.84 Å and 1 Nb at 3.19 Å, and straight above Nb at a depth of 3.19 Å", "4 Au at 2.79 Å and 1 Au at 3.18 Å, and straight above Au at a depth of 3.18 Å"], "bader_charges_from_the_first_layer_up_e": [-0.65, -0.08, -0.07], "Hirshfeld_moments_from_the_first_layer_up_muB": [0.0, 0.0, 0.0], "top_layer's_d_band_centre_within_-10_to_8_eV_of_the_Fermi_level_eV": -3.3, "work_function_eV": 5.17, "atoms_ang": ["Nb 0.000 0.000 2.000", "Nb 1.647 1.647 3.647", "Nb -0.001 -0.001 5.247", "Nb 1.644 1.644 6.944", "Nb -0.006 -0.006 8.587", "Nb 1.638 1.638 10.228", "Nb -0.013 -0.013 11.863", "Nb 1.629 1.629 13.560", "Nb -0.023 -0.023 15.165", "Nb 1.618 1.618 16.750", "Au 3.265 3.265 18.302", "Au 4.912 4.912 19.935", "Au 6.559 6.559 21.478"]}, "with the buried layer": {"top_atoms_ang": ["Nb 1.633 1.633 13.514", "Nb -0.015 -0.015 15.064", "Au 1.632 1.632 16.698", "Nb 3.278 3.278 18.266"]}}, "run_times": ["r²SCAN+rVV10 relaxation of a bulk metal in the DFT code, 2 runs (1 atoms): 8 to 10 s each on 8 vCPUs (AMD EPYC).", "r²SCAN+rVV10 relaxation of a clean slab (10 atoms): 132 s on 16 vCPUs (AMD EPYC).", "r²SCAN+rVV10 relaxation of whole layers, with the search for lower states, in the DFT code, 4 runs (11 to 13 atoms): 340 to 834 s each on 8 vCPUs (AMD EPYC).", "r²SCAN+rVV10 relaxation of whole layers from a shifted start, with no symmetry, in the DFT code, 8 runs (11 to 13 atoms): 119 to 423 s each on 8 vCPUs (AMD EPYC, Intel Xeon).", "PBEsol relaxation of a bulk metal in the DFT code, 2 runs (1 atoms): 7 to 8 s each on 8 vCPUs (AMD EPYC).", "PBEsol relaxation of a clean slab (10 atoms): 10 s on 16 vCPUs (AMD EPYC).", "PBEsol relaxation of whole layers, with the search for lower states, in the DFT code, 4 runs (11 to 13 atoms): 127 to 273 s each on 8 vCPUs (AMD EPYC, Intel Xeon).", "PBEsol relaxation of whole layers from a shifted start, with no symmetry, in the DFT code, 4 runs (11 to 13 atoms): 84 to 350 s each on 8 vCPUs (AMD EPYC, Intel Xeon).", "rev-vdW-DF2 relaxation of a bulk metal in the DFT code, 2 runs (1 atoms): 7 to 9 s each on 8 vCPUs (AMD EPYC).", "rev-vdW-DF2 relaxation of a clean slab (10 atoms): 12 s on 16 vCPUs (AMD EPYC).", "rev-vdW-DF2 relaxation of whole layers, with the search for lower states, in the DFT code, 4 runs (11 to 13 atoms): 155 to 251 s each on 8 vCPUs (AMD EPYC).", "rev-vdW-DF2 relaxation of whole layers from a shifted start, with no symmetry, in the DFT code, 4 runs (11 to 13 atoms): 77 to 232 s each on 8 vCPUs (AMD EPYC).", "RPBE relaxation of a bulk metal in the DFT code, 2 runs (1 atoms): 7 to 8 s each on 8 vCPUs (AMD EPYC).", "RPBE relaxation of a clean slab (10 atoms): 11 s on 16 vCPUs (AMD EPYC).", "RPBE relaxation of whole layers, with the search for lower states, in the DFT code, 4 runs (11 to 13 atoms): 163 to 246 s each on 8 vCPUs (AMD EPYC).", "RPBE relaxation of whole layers from a shifted start, with no symmetry, in the DFT code, 4 runs (11 to 13 atoms): 70 to 275 s each on 8 vCPUs (AMD EPYC).", "r²SCAN+rVV10 single point of a clean slab, with the search for lower states, in the DFT code (10 atoms): 108 s on 16 vCPUs (AMD EPYC).", "r²SCAN+rVV10 states of a free atom in the DFT code (1 atoms): 21 s on 8 vCPUs (AMD EPYC).", "PBEsol single point of a clean slab, with the search for lower states, in the DFT code (10 atoms): 41 s on 16 vCPUs (AMD EPYC).", "PBEsol states of a free atom in the DFT code (1 atoms): 10 s on 8 vCPUs (AMD EPYC).", "rev-vdW-DF2 single point of a clean slab, with the search for lower states, in the DFT code (10 atoms): 47 s on 16 vCPUs (AMD EPYC).", "rev-vdW-DF2 states of a free atom in the DFT code (1 atoms): 17 s on 8 vCPUs (AMD EPYC).", "RPBE single point of a clean slab, with the search for lower states, in the DFT code (10 atoms): 49 s on 16 vCPUs (AMD EPYC).", "RPBE states of a free atom in the DFT code (1 atoms): 9 s on 8 vCPUs (AMD EPYC)."]}